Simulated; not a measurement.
{"material": "Cmce LaOS(201) on R-3m AgScO₂(0001)", "family": "junctions of semiconductors and insulators", "design": {"substrate": "AgScO2", "film": "LaOS", "fit": 1}, "method": "One abrupt interface between two stoichiometric slabs in vacuum, at 0 K, with the film strained to the substrate. Indices are on the axes of each space group's standard setting. Each crystal was relaxed beforehand in r²SCAN+rVV10 in VASP. The learned potential PET-MAD ranked its faces and endings, and with D3 chose the arrangement, and but for magnetic metals and some other magnets set the film's thinning and inner displacements and each slab's far face, which DFT holds as they are. r²SCAN+rVV10 in our DFT code (PAW, 480 eV, dipole correction) relaxed up to 6 Å on each side of the interface, and the same atoms of each slab alone, for up to three pairs of endings. The values are those of the pair with the highest work of separation less the cost of its two cuts, which is the potential's less what the bare slabs gain in DFT. Band edges are those of the unstrained bulk crystals in HSE06, plus any spin–orbit shift from r²SCAN in VASP, lined up by the atoms' potentials in each slab's middle, and followed to the interface along any field there.", "check_against_measurements": {"summary": "The valence offsets were compared with published measurements on 103 pairs, whatever face was measured, and the conduction offsets on 40, many of them derived from measured gaps. They were 0.91 and 0.93 eV off (root mean square). Half of the valence offsets were within 0.38 eV, but 19 missed by over 1 eV, and the worst by 3.9 eV. Sorted afterwards, those with a face that is said to be made neutral by a partly filled plane, or with a warning of a field, did no better than predicting no change, and those with a gap of over 6 eV were about 1.2 eV off. The work and the dipole are unchecked. About a fifth of the library was added after this comparison: most of its magnets, ordered alloys and semimetals, every crystal of over 24 atoms, and those with Pr, Nd or a noble gas.", "properties": {"valence offset": {"bar": "missed, with a mean error in a change of 0.92 eV, against a bar of 0.35 and 1.76 for predicting no change", "least_change_taken_as_resolved": "0.95 eV"}, "conduction offset": {"bar": "missed, with a mean error in a change of 0.70 eV, against a bar of 0.35 and 1.42 for predicting no change", "least_change_taken_as_resolved": "0.95 eV"}}}, "known_limit": "Our DFT code often warns that a k-mesh, which is shifted off Γ, lacks the crystal's symmetry. For 107 bulk crystals with that warning, the HSE06 gaps were within 0.1 eV of VASP's. Its effect on the slabs is untested.", "warnings": ["Nothing tests how far the two crystals would react in time, or whether this interface could be grown. Other faces, endings or oxygen contents can give very different values."], "caution": "Some of these results are doubtful; see the notes after them.", "substrate": {"formula": "AgScO2", "space_group": "R-3m", "lattice_lengths_A": [3.199, 3.199, 18.572], "face": "(0001)", "cells_in_the_ending": 2, "outer_planes_before_relaxing": "Ag, O₂ at 2.1 Å", "on_the_relaxed_bare_face": "each element's outermost atom lies at a depth of 0.0 Å for Ag, 1.4 Å for O and 2.4 Å for Sc", "hse06_gap_eV": 3.52, "r2scan_rvv10_gap_without_spin_orbit_coupling_eV": 2.52, "spin_orbit_coupling_included": true, "bare_ionisation_energy_eV": 4.56, "bare_electron_affinity_eV": 1.03}, "film": {"formula": "LaOS", "space_group": "Cmce", "lattice_lengths_A": [13.189, 5.927, 5.923], "face": "(201)", "cells_in_the_ending": 1, "outer_planes_before_relaxing": "O, LaS at 0.4 Å, LaS at 1.8 Å, O₂ at 2.2 Å (the cut goes through a plane of O₂, and leaves it partly filled, with O)", "on_the_relaxed_bare_face": "each element's outermost atom lies at a depth of 0.0 Å for S, 0.2 Å for O and 0.5 Å for La", "note": "The lattice lengths are the unstrained crystal's, and the bare levels the strained film's.", "hse06_gap_eV": 2.51, "r2scan_rvv10_gap_without_spin_orbit_coupling_eV": 1.82, "spin_orbit_coupling_included": true, "bare_ionisation_energy_eV": 4.68, "bare_electron_affinity_eV": 2.17}, "fit": "2 cells of LaOS(201) on 12 of AgScO₂(0001), with [1-1-2] along [11-20], in 106.4 Å² and 252 atoms; the film is strained by +4.3% and −2.9% in the plane and −1.0% along its normal", "values": {"valence_offset_eV": 0.61, "conduction_offset_eV": -0.4, "work_of_separation_J_per_m2": 1.65, "shortest_distance_across_A": 2.14, "interface_dipole_eV": 0.73, "alignment": "straddling (type I), with the lower conduction edge in LaOS and the higher valence edge in LaOS"}, "standard_errors": {}, "definitions": {"valence_offset_eV": "The film's valence edge less the substrate's.", "conduction_offset_eV": "The film's conduction edge less the substrate's.", "work_of_separation_J_per_m2": "The energy to part the interface into two relaxed slabs, with the film still strained.", "shortest_distance_across_A": "The shortest distance between an atom of the substrate and one of the film.", "interface_dipole_eV": "How far joining raises the film's levels against the substrate's, from where a common vacuum level puts them."}, "search": ["the learned potential PET-MAD, with D3's dispersion, relaxed 32 placings, and has a work of separation of 1.64 J/m² for this one", "AgScO₂(0001) is made neutral by a partly filled outer plane, and ends, before relaxing and in 2 cells of its face, in Ag, O₂ at 2.1 Å", "LaOS ends, before relaxing and in one cell of its face, in O, LaS at 0.4 Å, LaS at 1.8 Å, O₂ at 2.2 Å (the cut goes through a plane of O₂, and leaves it partly filled, with O)"], "other_endings": [], "bonding": "shortest distance across 2.14 Å (O–Ag, the film's atom first); contacts within 1.17 times their covalent radii and 0.7 Å of both atoms' shortest: O–Ag 1.9 per nm² at 2.14–2.41 Å, La–O 3.8 per nm² at 2.32–2.43 Å, S–Ag 6.6 per nm² at 2.36–2.92 Å", "structure": {"cell_A": [[4.799, -8.312, 0.0], [11.198, 2.771, 0.0], [0.0, 0.0, 51.2]], "symbols": "Ag O O Sc Sc O O Ag Ag O O Sc Sc O O Ag Ag O O Sc Sc O O Ag Ag O O Sc Sc O O Ag Ag O O Sc Sc O O Ag Ag O O Sc Sc O O Ag Ag O O Sc Sc O O Ag Ag O O Sc Sc O O Ag Ag O O Sc Sc O O Ag Ag O O Sc Sc O O Ag Ag O O Sc Sc O O Ag Ag O O Sc Sc O O Ag Ag O O Sc Sc O O Ag Ag O O Sc Sc O O Ag Ag O O Sc Sc O O Ag Ag O O Sc Sc O O Ag Ag O O Sc Sc O O Ag Ag O O Sc Sc O O Ag O La S S La O O La S S La O O La S S La O O La S S La O O La S S La O O La S S La O O La S S La O O La S S La O O La S S La O O La S S La O O La S S La O O La S S La O O La S S La O O La S S La O O La S S La O O La S S La O O La S S La O O La S S La O", "substrate_atoms": 144, "positions_from_the_learned_potential_A": [[4.9, -6.4, 6.78], [6.39, -5.54, 8.25], [8.01, -2.76, 8.17], [7.98, -4.62, 9.18], [4.82, -4.6, 9.3], [4.77, -6.48, 10.27], [6.42, -3.68, 10.26], [6.4, -3.69, 12.32], [4.8, -6.47, 12.32], [6.4, -3.69, 14.39], [4.8, -6.47, 14.39], [8.0, -2.77, 15.42], [6.4, -5.54, 15.42], [4.8, -4.62, 16.45], [8.0, -4.62, 16.45], [8.0, -4.62, 18.51], [4.8, -4.62, 18.51], [8.03, -4.58, 20.57], [4.82, -4.62, 20.58], [4.79, -6.45, 21.65], [6.4, -3.68, 21.59], [6.47, -5.52, 22.67], [14.34, -2.8, 22.51], [7.74, -4.44, 24.25], [3.3, -3.63, 6.78], [4.79, -2.77, 8.25], [6.41, 0.01, 8.17], [6.38, -1.85, 9.18], [3.22, -1.83, 9.3], [3.17, -3.71, 10.27], [4.82, -0.91, 10.26], [4.8, -0.92, 12.32], [3.2, -3.69, 12.32], [4.8, -0.92, 14.39], [3.2, -3.69, 14.39], [6.4, -0.0, 15.42], [4.8, -2.77, 15.42], [3.2, -1.85, 16.45], [6.4, -1.85, 16.45], [6.4, -1.85, 18.51], [3.2, -1.85, 18.51], [6.43, -1.82, 20.57], [3.17, -1.85, 20.57], [3.19, -3.7, 21.64], [4.79, -0.95, 21.47], [4.8, -2.75, 22.6], [1.61, -2.78, 22.63], [5.37, -2.71, 24.69], [9.7, -3.63, 6.78], [11.18, -2.77, 8.25], [1.61, -2.76, 8.17], [12.78, -1.85, 9.18], [9.62, -1.83, 9.3], [9.57, -3.71, 10.27], [11.22, -0.91, 10.26], [11.2, -0.92, 12.32], [9.6, -3.69, 12.32], [11.2, -0.92, 14.39], [9.6, -3.69, 14.39], [12.8, -0.0, 15.42], [11.2, -2.77, 15.42], [9.6, -1.85, 16.45], [12.8, -1.85, 16.45], [12.8, -1.85, 18.51], [9.6, -1.85, 18.51], [12.79, -1.82, 20.55], [9.57, -1.85, 20.6], [9.6, -3.67, 21.66], [11.21, -0.9, 21.55], [11.21, -2.77, 22.59], [7.99, -2.78, 22.64], [12.42, -2.63, 24.48], [1.7, -0.86, 6.78], [3.19, -0.0, 8.25], [9.61, -5.53, 8.17], [4.78, 0.92, 9.18], [6.42, -7.37, 9.3], [1.57, -0.94, 10.27], [8.02, -6.45, 10.26], [8.0, -6.47, 12.32], [1.6, -0.92, 12.32], [8.0, -6.47, 14.39], [1.6, -0.92, 14.39], [9.6, -5.54, 15.42], [3.2, -0.0, 15.42], [6.4, -7.39, 16.45], [4.8, 0.92, 16.45], [4.8, 0.92, 18.51], [6.4, -7.39, 18.51], [4.82, 0.93, 20.52], [6.36, -7.4, 20.58], [1.61, -0.92, 21.65], [7.97, -6.44, 21.45], [3.3, 0.1, 22.58], [4.86, -8.28, 22.75], [2.02, -2.74, 24.87], [8.1, -0.86, 6.78], [9.58, -0.0, 8.25], [4.81, -8.3, 8.17], [11.18, 0.92, 9.18], [8.02, 0.94, 9.3], [7.97, -0.94, 10.27], [9.62, 1.87, 10.26], [9.6, 1.85, 12.32], [8.0, -0.92, 12.32], [9.6, 1.85, 14.39], [8.0, -0.92, 14.39], [11.2, 2.77, 15.42], [9.6, -0.0, 15.42], [8.0, 0.92, 16.45], [11.2, 0.92, 16.45], [11.2, 0.92, 18.51], [8.0, 0.92, 18.51], [11.2, 0.97, 20.6], [8.02, 0.92, 20.61], [7.99, -0.93, 21.68], [9.62, 1.85, 21.71], [9.58, -0.01, 22.62], [6.25, 0.06, 22.73], [9.99, -1.13, 24.39], [11.3, -6.4, 6.78], [12.78, -5.54, 8.25], [3.21, -5.53, 8.17], [14.38, -4.62, 9.18], [11.22, -4.6, 9.3], [11.17, -6.48, 10.27], [12.82, -3.68, 10.26], [12.8, -3.69, 12.32], [11.2, -6.47, 12.32], [12.8, -3.69, 14.39], [11.2, -6.47, 14.39], [14.4, -2.77, 15.42], [12.8, -5.54, 15.42], [11.2, -4.62, 16.45], [14.4, -4.62, 16.45], [14.4, -4.62, 18.51], [11.2, -4.62, 18.51], [14.42, -4.68, 20.59], [11.15, -4.62, 20.57], [11.2, -6.46, 21.51], [12.8, -3.69, 21.51], [12.76, -5.53, 22.65], [9.57, -5.69, 22.68], [12.34, -5.59, 24.68], [7.47, -0.55, 44.42], [9.33, -1.56, 44.07], [4.99, -5.54, 44.01], [15.2, -4.27, 42.92], [6.34, -0.3, 42.58], [8.1, -2.03, 42.23], [5.23, -2.44, 42.4], [7.07, -4.23, 42.01], [12.59, -6.04, 41.77], [9.5, 1.66, 40.69], [9.48, -1.7, 40.37], [8.47, -3.92, 40.11], [5.68, -4.6, 40.18], [10.33, -5.45, 39.86], [6.95, -0.07, 39.57], [5.77, -1.49, 38.54], [7.15, -4.39, 38.24], [14.59, -4.53, 37.95], [11.8, -5.21, 37.95], [8.8, 1.55, 37.66], [8.77, -1.7, 37.39], [10.42, -2.45, 36.32], [10.38, -5.7, 36.06], [10.2, 1.77, 35.77], [7.39, 1.06, 35.77], [6.44, -1.15, 35.48], [7.82, -4.05, 35.18], [6.67, -5.51, 34.17], [8.84, 1.29, 33.87], [5.08, -1.62, 33.59], [7.89, -0.92, 33.59], [9.7, -2.47, 33.29], [15.27, -4.34, 33.03], [11.31, -6.47, 31.96], [6.48, -1.41, 31.7], [5.49, -3.63, 31.4], [8.28, -2.96, 31.41], [7.34, -5.17, 31.11], [9.51, 1.63, 30.81], [8.32, 0.22, 29.71], [9.72, -2.7, 29.5], [5.99, -5.65, 29.34], [8.85, -4.91, 29.25], [10.75, -6.25, 28.63], [6.5, -2.28, 28.3], [6.59, -1.41, 26.37], [7.38, -5.49, 27.46], [12.25, -5.97, 26.77], [14.93, -5.4, 27.14], [9.28, 0.79, 26.75], [10.41, -2.5, 26.28], [9.55, -4.37, 25.87], [4.68, 0.85, 24.32], [10.92, 1.0, 25.33], [1.87, -1.94, 44.42], [3.73, -2.94, 44.07], [10.58, -4.16, 44.01], [9.6, -5.66, 42.92], [11.94, 1.09, 42.58], [2.5, -3.41, 42.23], [10.83, -1.06, 42.4], [12.67, -2.84, 42.01], [7.0, -7.43, 41.77], [3.9, 0.27, 40.69], [3.88, -3.08, 40.37], [14.07, -2.54, 40.11], [11.28, -3.21, 40.18], [4.73, -6.84, 39.86], [1.35, -1.45, 39.57], [11.37, -0.1, 38.54], [12.75, -3.0, 38.24], [8.99, -5.91, 37.95], [6.2, -6.59, 37.95], [3.21, 0.17, 37.66], [3.18, -3.09, 37.39], [4.82, -3.83, 36.32], [4.79, -7.09, 36.06], [4.6, 0.39, 35.77], [1.79, -0.32, 35.77], [12.04, 0.24, 35.48], [13.42, -2.67, 35.18], [12.27, -4.12, 34.17], [3.24, -0.09, 33.87], [10.68, -0.24, 33.59], [2.29, -2.3, 33.59], [4.1, -3.85, 33.29], [9.67, -5.73, 33.03], [5.71, -7.85, 31.96], [12.08, -0.02, 31.7], [11.09, -2.25, 31.4], [2.68, -4.34, 31.41], [12.94, -3.78, 31.11], [3.91, 0.24, 30.81], [2.74, -1.3, 29.99], [4.13, -4.16, 29.54], [11.62, -4.11, 29.1], [14.41, -3.54, 29.36], [5.05, -7.87, 29.03], [11.46, -0.12, 28.6], [13.17, -0.69, 27.47], [13.25, -3.8, 27.32], [6.57, -7.7, 27.36], [9.25, -7.01, 27.04], [3.64, -0.82, 27.28], [4.6, -4.93, 26.64], [3.71, -5.4, 24.78], [5.39, -8.09, 25.13], [2.97, -0.55, 25.19]], "relaxed_positions_A": [[4.9, -6.4, 6.78], [6.39, -5.54, 8.25], [8.01, -2.76, 8.17], [7.98, -4.62, 9.18], [4.82, -4.6, 9.3], [4.77, -6.48, 10.27], [6.42, -3.68, 10.26], [6.4, -3.69, 12.32], [4.8, -6.47, 12.32], [6.4, -3.69, 14.39], [4.8, -6.47, 14.39], [8.0, -2.77, 15.42], [6.4, -5.54, 15.42], [4.8, -4.62, 16.45], [8.0, -4.62, 16.45], [8.0, -4.62, 18.51], [4.8, -4.62, 18.51], [8.04, -4.59, 20.57], [4.83, -4.63, 20.59], [4.8, -6.47, 21.65], [6.41, -3.7, 21.59], [6.48, -5.54, 22.68], [14.36, -2.83, 22.51], [7.76, -4.52, 24.24], [3.3, -3.63, 6.78], [4.79, -2.77, 8.25], [6.41, 0.01, 8.17], [6.38, -1.85, 9.18], [3.22, -1.83, 9.3], [3.17, -3.71, 10.27], [4.82, -0.91, 10.26], [4.8, -0.92, 12.32], [3.2, -3.69, 12.32], [4.8, -0.92, 14.39], [3.2, -3.69, 14.39], [6.4, 0.0, 15.42], [4.8, -2.77, 15.42], [3.2, -1.85, 16.45], [6.4, -1.85, 16.45], [6.4, -1.85, 18.51], [3.2, -1.85, 18.51], [6.45, -1.84, 20.58], [3.18, -1.87, 20.58], [3.21, -3.72, 21.67], [4.8, -0.97, 21.48], [4.83, -2.76, 22.63], [1.61, -2.79, 22.65], [5.49, -2.65, 24.67], [9.7, -3.63, 6.78], [11.18, -2.77, 8.25], [1.61, -2.76, 8.17], [12.78, -1.85, 9.18], [9.62, -1.83, 9.3], [9.57, -3.71, 10.27], [11.22, -0.91, 10.26], [11.2, -0.92, 12.32], [9.6, -3.69, 12.32], [11.2, -0.92, 14.39], [9.6, -3.69, 14.39], [12.8, 0.0, 15.42], [11.2, -2.77, 15.42], [9.6, -1.85, 16.45], [12.8, -1.85, 16.45], [12.8, -1.85, 18.51], [9.6, -1.85, 18.51], [12.81, -1.84, 20.55], [9.58, -1.87, 20.6], [9.61, -3.69, 21.68], [11.22, -0.92, 21.55], [11.23, -2.78, 22.61], [8.0, -2.8, 22.67], [12.46, -2.61, 24.45], [1.7, -0.86, 6.78], [3.19, -0.0, 8.25], [9.61, -5.53, 8.17], [4.78, 0.92, 9.18], [6.42, -7.37, 9.3], [1.57, -0.94, 10.27], [8.02, -6.45, 10.26], [8.0, -6.47, 12.32], [1.6, -0.92, 12.32], [8.0, -6.47, 14.39], [1.6, -0.92, 14.39], [9.6, -5.54, 15.42], [3.2, 0.0, 15.42], [6.4, -7.39, 16.45], [4.8, 0.92, 16.45], [4.8, 0.92, 18.51], [6.4, -7.39, 18.51], [4.84, 0.91, 20.53], [6.38, -7.42, 20.58], [1.63, -0.94, 21.67], [7.99, -6.46, 21.44], [3.32, 0.08, 22.58], [4.87, -8.28, 22.76], [1.91, -2.72, 24.9], [8.1, -0.86, 6.78], [9.58, -0.0, 8.25], [4.81, -8.3, 8.17], [11.18, 0.92, 9.18], [8.02, 0.94, 9.3], [7.97, -0.94, 10.27], [9.62, 1.87, 10.26], [9.6, 1.85, 12.32], [8.0, -0.92, 12.32], [9.6, 1.85, 14.39], [8.0, -0.92, 14.39], [11.2, 2.77, 15.42], [9.6, 0.0, 15.42], [8.0, 0.92, 16.45], [11.2, 0.92, 16.45], [11.2, 0.92, 18.51], [8.0, 0.92, 18.51], [11.22, 0.96, 20.61], [8.03, 0.9, 20.62], [8.0, -0.95, 21.7], [9.64, 1.83, 21.72], [9.6, -0.04, 22.64], [6.27, 0.04, 22.74], [9.99, -1.17, 24.4], [11.3, -6.4, 6.78], [12.78, -5.54, 8.25], [3.21, -5.53, 8.17], [14.38, -4.62, 9.18], [11.22, -4.6, 9.3], [11.17, -6.48, 10.27], [12.82, -3.68, 10.26], [12.8, -3.69, 12.32], [11.2, -6.47, 12.32], [12.8, -3.69, 14.39], [11.2, -6.47, 14.39], [14.4, -2.77, 15.42], [12.8, -5.54, 15.42], [11.2, -4.62, 16.45], [14.4, -4.62, 16.45], [14.4, -4.62, 18.51], [11.2, -4.62, 18.51], [14.43, -4.7, 20.59], [11.16, -4.64, 20.58], [11.22, -6.48, 21.53], [12.82, -3.71, 21.51], [12.77, -5.54, 22.67], [9.58, -5.7, 22.69], [12.33, -5.58, 24.69], [7.44, -0.53, 44.48], [9.31, -1.53, 44.13], [4.96, -5.51, 44.07], [15.18, -4.25, 42.98], [6.32, -0.27, 42.64], [8.08, -2.0, 42.28], [5.21, -2.42, 42.46], [7.05, -4.2, 42.07], [12.57, -6.02, 41.83], [9.48, 1.68, 40.75], [9.45, -1.67, 40.43], [8.45, -3.9, 40.17], [5.66, -4.57, 40.24], [10.31, -5.42, 39.92], [6.93, -0.04, 39.63], [5.75, -1.46, 38.6], [7.12, -4.36, 38.3], [14.56, -4.5, 38.01], [11.77, -5.18, 38.01], [8.78, 1.58, 37.72], [8.75, -1.68, 37.45], [10.39, -2.42, 36.38], [10.36, -5.67, 36.12], [10.18, 1.8, 35.83], [7.37, 1.09, 35.83], [6.42, -1.12, 35.54], [7.79, -4.03, 35.24], [6.64, -5.48, 34.23], [8.82, 1.32, 33.93], [5.06, -1.6, 33.65], [7.87, -0.89, 33.65], [9.67, -2.44, 33.35], [15.24, -4.31, 33.09], [11.28, -6.44, 32.02], [6.45, -1.38, 31.76], [5.47, -3.61, 31.46], [8.26, -2.93, 31.47], [7.31, -5.14, 31.17], [9.49, 1.65, 30.87], [8.29, 0.26, 29.76], [9.7, -2.68, 29.54], [5.97, -5.65, 29.4], [8.81, -4.88, 29.29], [10.71, -6.23, 28.65], [6.48, -2.21, 28.34], [6.59, -1.33, 26.42], [7.34, -5.48, 27.5], [12.21, -5.92, 26.79], [14.89, -5.34, 27.16], [9.22, 0.83, 26.76], [10.3, -2.48, 26.34], [9.51, -4.36, 25.89], [4.68, 0.83, 24.3], [10.87, 1.03, 25.35], [1.85, -1.91, 44.48], [3.71, -2.92, 44.13], [10.56, -4.13, 44.07], [9.58, -5.63, 42.98], [11.92, 1.12, 42.64], [2.48, -3.39, 42.28], [10.81, -1.03, 42.46], [12.64, -2.82, 42.07], [6.97, -7.4, 41.83], [3.88, 0.3, 40.75], [3.85, -3.05, 40.43], [14.05, -2.51, 40.17], [11.25, -3.18, 40.24], [4.71, -6.81, 39.92], [1.33, -1.42, 39.63], [11.35, -0.08, 38.6], [12.72, -2.97, 38.3], [8.96, -5.89, 38.01], [6.17, -6.57, 38.01], [3.18, 0.19, 37.72], [3.15, -3.06, 37.45], [4.79, -3.81, 36.38], [4.76, -7.06, 36.12], [4.58, 0.41, 35.83], [1.77, -0.29, 35.83], [12.02, 0.26, 35.54], [13.39, -2.64, 35.24], [12.24, -4.1, 34.23], [3.22, -0.07, 33.93], [10.66, -0.21, 33.65], [2.27, -2.28, 33.65], [4.07, -3.83, 33.35], [9.64, -5.7, 33.09], [5.69, -7.83, 32.02], [12.05, 0.0, 31.76], [11.07, -2.22, 31.46], [2.66, -4.31, 31.47], [12.91, -3.76, 31.17], [3.89, 0.27, 30.87], [2.74, -1.26, 30.03], [4.11, -4.14, 29.59], [11.59, -4.08, 29.16], [14.38, -3.51, 29.39], [5.01, -7.84, 29.06], [11.39, -0.07, 28.65], [13.11, -0.66, 27.58], [13.2, -3.77, 27.36], [6.52, -7.65, 27.36], [9.21, -7.01, 27.11], [3.58, -0.83, 27.26], [4.57, -4.59, 26.65], [3.69, -5.34, 24.87], [5.34, -8.06, 25.13], [2.9, -0.54, 25.19]], "largest_force_eV_per_A": 0.072}, "notes_on_the_results": {"warnings": ["Alone, the slab of AgScO₂ has states deep in its gap, as a face that isn't fully reconstructed does. Its bare levels, the dipole and the work may therefore be far from a real surface's, and so may the line-up where the crystals hardly bond.", "LaOS's bare levels, and so the dipole, are those of its partly filled plane, and may be far from a real surface's. So may the line-up, where the crystals hardly bond.", "The joined cell has rearranged, moving an atom of Ag in AgScO₂ by 3.0 Å and an atom of O in LaOS by 2.0 Å, and another search could end elsewhere.", "Alone, the slab of AgScO₂ has rearranged, moving an atom of Ag by 1.8 Å. Its bare levels are that slab's, and the work is measured against it.", "Alone, the slab of LaOS has rearranged, moving an atom of S by 1.4 Å. Its bare levels are that slab's, and the work is measured against it."]}, "run_times": ["structure search with the learned potential PET-MAD and D3 (252 atoms): 680 s on 16 vCPUs (AMD EPYC).", "r²SCAN+rVV10 potentials and edges of a bulk crystal in our DFT code, 2 runs (4 to 12 atoms): 5 to 8 s each on 16 vCPUs (AMD EPYC).", "HSE06 band edges of a bulk crystal in our DFT code, 2 runs (4 to 12 atoms): 9 to 12 s each on 16 vCPUs (AMD EPYC).", "r²SCAN+rVV10 relaxation of a slab in our DFT code, 3 runs (108 to 252 atoms): 128 to 1,528 s each on 16 vCPUs (Intel Xeon).", "r²SCAN+rVV10 single point of a slab in our DFT code, 3 runs (108 to 252 atoms): 47 to 247 s each on 16 vCPUs (AMD EPYC)."]}